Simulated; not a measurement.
{"film": "Mo", "about": "The clean faces of a conductor for atomic layer deposition.", "method": "Plane-wave PAW DFT, with no Hubbard U or spin–orbit coupling. rev-vdW-DF2 made the structures, and the other functionals are single points on those. Each energy had a search for lower electronic states, and is extrapolated to no smearing. optB88-vdW is close kin to rev-vdW-DF2, so their agreement shows little, and RPBE has no dispersion, which leaves layered and molecular crystals strained or unbound. Each slab is at least 12 Å thick, with the same ending on both sides and its middle held, and was shaken and relaxed in the face's smallest cell, so no larger reconstruction was searched. optB88-vdW and RPBE have spin on a slab only where rev-vdW-DF2 found a moment. Only the close-packed face and one stepped face were tried. The indices are those of a cell with sides of 3.149, 3.149 and 3.149 Å.", "lab_check": "These surface energies and work functions haven't been checked against measurements.", "crystal_in_rev-vdW-DF2": {"space_group": "Im-3m (229)", "cell_of_the_indices": {"a_Å": 3.149, "b_Å": 3.149, "c_Å": 3.149, "alpha": 90.0, "beta": 90.0, "gamma": 90.0}}, "faces": [{"face": "(110)", "outer_planes_as_cut_with_their_depths_in_Å": "Mo 0.0; Mo 2.2; Mo 4.5; Mo 6.7", "cell_in_Å²": 7.0, "surface_energy_in_J/m²": {"rev-vdW-DF2": 3.06, "r²SCAN+rVV10": 3.34, "optB88-vdW": 2.89, "RPBE": 2.59}, "work_function_in_eV": {"rev-vdW-DF2": 4.79, "r²SCAN+rVV10": 4.69, "optB88-vdW": 4.79, "RPBE": 4.4}, "largest_move_in_rev-vdW-DF2_in_Å": 0.09}, {"face": "(321)", "outer_planes_as_cut_with_their_depths_in_Å": "Mo 0.0; Mo 0.8; Mo 1.7; Mo 2.5", "cell_in_Å²": 18.5, "surface_energy_in_J/m²": {"rev-vdW-DF2": 3.31, "r²SCAN+rVV10": 3.61, "optB88-vdW": 3.13, "RPBE": 2.83}, "work_function_in_eV": {"rev-vdW-DF2": 4.46, "r²SCAN+rVV10": 4.31, "optB88-vdW": 4.47, "RPBE": 4.05}, "largest_move_in_rev-vdW-DF2_in_Å": 0.2}], "lowest": {"rev-vdW-DF2": "(110)", "r²SCAN+rVV10": "(110)", "optB88-vdW": "(110)", "RPBE": "(110)"}, "lowest_slab_in_rev-vdW-DF2": {"cell": {"a_Å": 2.727, "b_Å": 2.727, "c_Å": 27.0, "alpha": 90.0, "beta": 90.0, "gamma": 109.471}, "fractional_positions": "Mo 0.5001 0.4998 0.2254; Mo 0.0002 0.9999 0.3043; Mo 0.5001 0.4999 0.3871; Mo 0.0000 0.0000 0.4696; Mo 0.4999 0.5004 0.5521; Mo 0.9998 0.0006 0.6349; Mo 0.4998 0.5007 0.7138"}, "run_times": ["rev-vdW-DF2 relaxation of a slab, 2 runs (7 to 16 atoms): 15 to 28 s each on 16 vCPUs (AMD EPYC).", "rev-vdW-DF2 single point, with a search for lower electronic states, 2 runs (7 to 16 atoms): 22 to 53 s each on 16 vCPUs (AMD EPYC).", "r²SCAN+rVV10 single point, with a search for lower electronic states, 2 runs (7 to 16 atoms): 43 to 98 s each on 16 vCPUs (AMD EPYC).", "optB88-vdW single point, with a search for lower electronic states, 2 runs (7 to 16 atoms): 6 to 18 s each on 16 vCPUs (AMD EPYC).", "RPBE single point, with a search for lower electronic states, 2 runs (7 to 16 atoms): 6 to 11 s each on 16 vCPUs (AMD EPYC)."]}